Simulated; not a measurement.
{"formula": "Bi4Ru2O11", "space_group": "P-1", "property": "Bader charges", "method": {"name": "r²SCAN, with Bader's analysis of the density", "program": "our DFT code", "known_error": "In our tests on over 100 crystals, our DFT code's and VASP's mean charges of an element differed by 0.01 e in the median, and by about 0.3 e at most, in perchlorates, where our DFT code's match a calculation with all the electrons."}, "notes": ["Sites are numbered by element in the order of the structure's list, and are given only where an element's atoms differ by 0.05 e or more.", "A Bader charge is not an oxidation state: in a salt it's usually smaller, and in an alloy it also counts how the atoms share the space.", "Our own script averages the atoms' charges, and gives any maximum of the density on a bond between two like atoms of a non-metal or metalloid to those atoms.", "The values leave out spin–orbit coupling.", "The remaining notes are on the crystal's structure and ground state.", "The ground state's band edges weren't searched for again with spin–orbit coupling, so its gap with that may be too wide. The ground state's two gaps alone don't show whether spin–orbit coupling has inverted the bands.", "The magnetic orders were compared without spin–orbit coupling, which is strong on Ru, and can change which is lowest.", "r²SCAN can choose the wrong magnetic order, or give one to a crystal that really has none."], "caution": "The crystal's structure or ground state is in some doubt; see the notes after the results.", "structure": {"cell": {"a": 6.494, "b": 7.497, "c": 9.854, "alpha": 79.18, "beta": 88.64, "gamma": 89.96}, "sites": [["Bi", "2i", 0.0232, 0.0493, 0.3218], ["Bi", "2i", 0.1026, 0.5476, 0.3318], ["Bi", "2i", 0.2558, 0.3739, 0.0183], ["Bi", "2i", 0.253, 0.8753, 0.0216], ["Ru", "2i", 0.431, 0.2041, 0.6857], ["Ru", "2i", 0.4347, 0.7032, 0.6885], ["O", "2i", 0.0371, 0.0882, 0.1052], ["O", "2i", 0.0831, 0.6142, 0.1139], ["O", "2i", 0.1404, 0.2465, 0.6502], ["O", "2i", 0.1391, 0.668, 0.6744], ["O", "2i", 0.2725, 0.2744, 0.268], ["O", "2i", 0.2764, 0.8449, 0.2659], ["O", "2i", 0.3481, 0.946, 0.7167], ["O", "2i", 0.3865, 0.1825, 0.8858], ["O", "2i", 0.4093, 0.6328, 0.896], ["O", "2i", 0.5044, 0.5428, 0.3267], ["O", "2i", 0.492, 0.7866, 0.5011]], "relaxed_in": "r²SCAN", "starting_structure": "a guess, made by putting other elements into another crystal's structure, and relaxing or resizing it with learned potentials"}, "values": {"mean_charges_e": {"Bi": 1.98, "Ru": 2.14, "O": -1.11}, "charges_of_unlike_sites_e": {"Bi1": 1.96, "Bi2": 1.97, "Bi3": 2.01, "Bi4": 2.0, "O1": -1.23, "O2": -1.24, "O3": -1.12, "O4": -1.12, "O5": -1.14, "O6": -1.15, "O7": -1.04, "O8": -1.15, "O9": -1.17, "O10": -0.97, "O11": -0.88}, "mean_basin_volumes_Å3": {"Bi": 18.2, "Ru": 10.1, "O": 13.0}}, "ground_state": {"method": "r²SCAN", "program": "our DFT code", "energy_above_hull_meV_per_atom": 2, "magnetic_order": "antiferromagnetic"}, "notes_on_the_results": {"notes": ["The remaining notes are on the crystal's structure and ground state.", "Without a U, the gap in r²SCAN of a compound with moments on an open d shell can be several times too narrow."]}, "run_times": {"this_property": ["Our DFT code, r²SCAN single point with Bader charges (68 atoms, 48 k-points, spin-polarised): 4.1 min on 16 vCPUs (AMD EPYC)."]}}